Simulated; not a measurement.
{"series": "Pairs of an interstitial H with a defect on a site of Si in zircon-type ZrSiO4, at the charge -2", "what_changes": "the partner", "about": "These values are gathered from the members' own records, and the series may have further members that aren't given here. A pair of members is compared in the methods that have both. The methods disagree on it if two put it in opposite orders, each by more than any stated margin, and it's otherwise too close to tell if one is within that margin. Signs are counted likewise. A percentage is null where the mean size is within the margin. Agreement between methods doesn't show that they're right.", "quantities": [{"quantity": "the relaxation volume with the Fermi level tied to the valence band's edge, in Å³", "methods_and_checks": ["Plane-wave PAW DFT, from supercells' stresses, with each method on its own lattice. Against measurements, and as a share of their mean size, HSE06 missed the volumes of 12 dopants in Si, Ge, GaAs and diamond by 20% on average, the pressure shifts of 16 levels in Si, Ge, GaAs and InP by 19%, and the traceless dipoles of 6 defects in Si and diamond by 26%, with every clear sign right. Most of those levels' shifts are largely the band's own. No other host was checked, and so no oxide or nitride."], "members": [{"member": "Al on a site of Si", "note": "In the search this pair lay above its separated parts at every Fermi level, so it isn't bound, and would last only while they can't move.", "HSE06": 9.0, "DD-r²SCAN": 8.7, "r²SCAN": 9.0, "HSEsol": 8.6}, {"member": "P on a site of Si", "HSE06": 9.0, "DD-r²SCAN": 7.8, "r²SCAN": 8.3}], "agreement": {"margin": 0.7, "all methods": {"on_each_member's_sign": {"agree": 2, "disagree": 0}, "on_each_pair's_order": {"agree": 0, "disagree": 0, "too_close_to_tell": 1}}, "DD-r²SCAN against HSE06": {"on_each_member's_sign": {"agree": 2, "disagree": 0}, "on_each_pair's_order": {"agree": 0, "disagree": 0, "too_close_to_tell": 1}, "mean_difference": -0.75, "mean_absolute_difference_as_percent_of_the_mean_size": 8.3, "mean_absolute_difference_in_changes_between_members_as_percent_of_their_mean_size": null}, "r²SCAN against HSE06": {"on_each_member's_sign": {"agree": 2, "disagree": 0}, "on_each_pair's_order": {"agree": 0, "disagree": 0, "too_close_to_tell": 1}, "mean_difference": -0.35, "mean_absolute_difference_as_percent_of_the_mean_size": 3.9, "mean_absolute_difference_in_changes_between_members_as_percent_of_their_mean_size": null}}}]}